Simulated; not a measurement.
{"material": "amorphous Ge₃₀As₁₆S₅₄", "family": "chalcogenide glasses", "design": {"Ge": 30, "As": 16, "Sb": 0, "Si": 0, "Ga": 0, "chalcogens": {"S": 100}}, "nominal_atomic_percent": {"Ge": 30, "As": 16, "S": 54.0}, "method": "One small cell of this glass, which a learned potential quenched from the melt. r²SCAN-D3 in the DFT code relaxed the atoms without spin, in a cell whose volume the potential had set, and HSE06 was run on the result. A gap lies between a cell's highest filled and lowest empty levels at Γ. The gap without tail states leaves about four orbitals per hundred atoms out of each band. The formation energy is from the elements' crystals, with no correction. The quench is many orders of magnitude faster than any real melt's, and the glass has no hydrogen or pores, so a deposited film may be denser or lighter. This composition may crystallise or unmix when it is really melted. In tests r²SCAN-D3 lowered the potential's resting cells by 20 to 75 meV/atom, so the potential's structures are approximate.", "check_against_measurements": "None of these values has been checked against measurements.", "atoms_in_the_cell": {"As": 12, "Ge": 24, "S": 43}, "shows_crystalline_order": false, "formation_energy_ev_per_atom": -0.182, "r2scan_gap_ev": 1.107, "r2scan_gap_without_tail_states_ev": 1.98, "hse06_gap_ev": 1.551, "hse06_gap_without_tail_states_ev": 2.524, "relaxation": {"converged": true, "steps": 19, "energy_change_ev": -2.382, "largest_force_left_ev_per_angstrom": 0.061}, "structure_from_the_learned_potential": {"cubic_cell_side_angstrom": 12.866, "positions_angstrom": {"As": [[10.943, 8.112, 11.273], [4.784, 3.923, 9.835], [5.277, 3.641, 1.016], [8.903, 11.878, 2.359], [2.902, 11.073, 2.887], [6.793, 1.809, 7.595], [2.839, 4.247, 0.569], [6.791, 11.317, 1.222], [1.637, 8.454, 7.096], [7.366, 12.246, 11.79], [1.916, 2.175, 1.696], [0.479, 8.748, 10.815]], "Ge": [[1.907, 11.881, 6.406], [0.078, 10.114, 0.899], [11.267, 2.393, 12.702], [10.603, 2.316, 8.856], [11.892, 3.673, 5.766], [4.04, 5.046, 3.741], [5.675, 10.6, 10.947], [7.997, 11.596, 4.662], [6.636, 8.441, 11.842], [10.923, 12.323, 10.898], [4.248, 1.974, 2.589], [10.559, 1.829, 3.196], [5.024, 12.469, 2.794], [1.289, 0.897, 11.006], [9.368, 12.116, 6.761], [4.22, 6.189, 7.288], [9.435, 8.906, 5.967], [11.104, 6.546, 1.464], [9.324, 5.195, 12.037], [3.725, 0.032, 9.301], [12.839, 0.355, 5.511], [6.875, 5.015, 9.056], [11.619, 7.047, 5.977], [3.491, 8.814, 0.212]], "S": [[12.717, 7.305, 7.897], [9.924, 2.902, 5.051], [11.504, 5.909, 11.866], [0.775, 2.423, 5.227], [5.044, 10.996, 8.869], [11.368, 0.362, 7.272], [11.833, 4.047, 7.95], [7.606, 9.369, 4.828], [11.741, 12.813, 3.574], [3.733, 9.024, 2.417], [9.225, 2.967, 11.859], [9.606, 10.112, 7.805], [5.641, 1.784, 9.609], [4.699, 7.206, 12.151], [2.982, 10.451, 5.038], [2.303, 5.454, 2.374], [8.24, 3.532, 8.011], [7.081, 9.092, 1.17], [3.7, 6.715, 5.18], [9.089, 10.877, 11.434], [2.422, 0.659, 0.166], [5.864, 5.252, 2.47], [1.217, 10.484, 8.063], [0.123, 10.88, 11.478], [8.048, 0.136, 8.375], [10.859, 8.847, 0.574], [12.542, 5.525, 4.67], [11.582, 3.349, 1.86], [9.473, 6.726, 6.467], [3.36, 0.58, 7.098], [6.384, 6.591, 7.559], [3.754, 10.818, 12.147], [11.279, 0.217, 0.207], [3.786, 4.048, 7.811], [8.144, 6.275, 10.452], [5.972, 12.561, 4.822], [4.168, 2.996, 4.607], [8.57, 1.24, 2.321], [3.087, 7.599, 8.62], [0.08, 2.922, 11.325], [8.846, 5.995, 1.157], [1.28, 8.099, 0.048], [11.405, 9.005, 4.896]]}}, "structure_relaxed_by_dft": {"cubic_cell_side_angstrom": 12.866, "positions_angstrom": {"As": [[10.764, 8.033, 11.26], [4.67, 3.824, 9.76], [5.327, 3.776, 0.876], [8.886, 11.773, 2.682], [2.813, 11.191, 2.621], [6.722, 1.641, 7.602], [2.834, 4.346, 0.571], [6.89, 11.59, 1.309], [1.615, 8.491, 6.931], [7.208, 12.386, 11.81], [2.136, 2.087, 1.352], [0.259, 8.784, 10.656]], "Ge": [[1.979, 11.943, 6.208], [12.726, 10.143, 0.806], [11.315, 2.139, 0.026], [11.115, 2.267, 8.953], [12.191, 3.819, 5.905], [4.177, 5.045, 3.718], [5.589, 10.58, 11.101], [7.733, 11.294, 4.838], [6.755, 8.508, 12.077], [10.618, 12.335, 10.914], [4.377, 2.028, 2.416], [10.667, 1.778, 3.468], [5.033, 12.486, 2.745], [2.059, 1.913, 10.542], [9.422, 12.085, 6.668], [4.293, 6.232, 7.303], [9.16, 8.706, 5.969], [11.263, 6.452, 1.38], [9.335, 4.967, 12.114], [3.485, 12.548, 9.183], [0.129, 0.592, 5.787], [6.864, 4.838, 9.093], [11.54, 7.111, 5.912], [3.377, 8.869, 0.08]], "S": [[12.619, 7.565, 7.823], [10.203, 2.983, 5.269], [11.45, 5.854, 11.721], [1.011, 2.556, 5.239], [5.089, 10.974, 8.958], [12.159, 0.467, 7.841], [12.102, 4.208, 8.048], [7.348, 9.041, 4.785], [11.828, 12.797, 3.958], [3.221, 8.972, 2.299], [9.33, 2.77, 11.978], [9.398, 9.977, 7.73], [5.469, 1.727, 9.601], [4.659, 7.326, 12.147], [2.801, 10.477, 4.769], [2.408, 5.519, 2.412], [8.159, 3.38, 8.095], [6.626, 9.42, 1.393], [3.958, 6.738, 5.166], [8.804, 10.889, 11.332], [3.16, 1.234, 12.383], [5.93, 5.293, 2.36], [1.336, 10.56, 7.888], [12.678, 10.904, 11.376], [7.935, 12.855, 8.383], [10.713, 8.797, 0.532], [12.68, 5.648, 4.716], [11.714, 3.155, 1.972], [9.485, 6.551, 6.514], [3.434, 0.507, 7.051], [6.373, 6.684, 7.935], [3.566, 10.931, 12.182], [11.009, 0.003, 0.335], [3.768, 4.1, 7.69], [7.977, 5.968, 10.676], [5.788, 12.399, 4.817], [4.319, 2.96, 4.471], [8.617, 1.159, 2.871], [3.124, 7.761, 8.454], [12.773, 2.666, 11.25], [9.022, 5.808, 1.247], [1.112, 8.197, 12.701], [11.075, 8.883, 4.667]]}}, "run_times": ["a learned potential's quench at 0.5 K/ps in LAMMPS, 4 melts to a run, 4 runs (400 atoms): 7,191 to 7,351 s each on 4 vCPUs (AMD EPYC).", "a learned potential's quench of 6 small cells in LAMMPS (79 atoms): 273 s on 4 vCPUs (AMD EPYC).", "r²SCAN-D3 relaxation, 6 runs (76 to 82 atoms): 50 to 278 s each on 16 vCPUs (AMD EPYC, Intel Xeon).", "r²SCAN-D3 single point, 6 runs (76 to 82 atoms): 6 to 24 s each on 16 vCPUs (AMD EPYC, Intel Xeon).", "HSE06 single point, 6 runs (76 to 82 atoms): 15 to 51 s each on 16 vCPUs (AMD EPYC)."]}